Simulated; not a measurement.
{"formula": "La8NiIn3", "space_group": "P6_3mc", "property": "orbital make-up of the electronic states", "method": {"name": "r²SCAN, with Löwdin's projections of the states", "program": "our DFT code", "known_error": "In our tests on 61 crystals, our DFT code and VASP agreed within 0.05 eV on a centre and 1 point on a share nine times in ten, but another choice of orbitals often changes a share by 10 to 60% of itself, and typically moves a centre by 0.1 eV, or by 0.3 for an early metal's d and 0.7 for a metal's p."}, "notes": ["Our DFT code projects the states on free atoms' orbitals, made orthogonal by Löwdin's method, and our own script averages over energy, so counts and shares are approximate.", "A shell's centre is the mean energy of the middle 80% of its filled states, over all its element's atoms, and its marks are the means around their 10% and 90% points. Its count includes its share of the bonds, so a formally empty shell has one too.", "Energies are from the Fermi level, and states are counted down to −12 eV, or −17 for La 5d, In 5s and In 5p. A shell may have gaps between its marks, so its centre is a mean and needn't be a level. Weight in a distant band can pull a mark far out, and the centre too.", "Densities of states are of both spins, and are converged to about 5%, except beside narrow peaks and in dips. Those at the Fermi level are averaged over about 0.1 eV, so beside a steep edge they take in its tail.", "The rest of the states lies in shells that aren't named, such as most elements' outer s, or in no orbital, as between the atoms. Most metals' empty p shells aren't projected on, so their neighbours' counts and shares take in part of that weight.", "The d shell of La is wide enough to take in part of the neighbours' states, so its weight in the filled states and at the Fermi level can be too high.", "The f shell of La is empty in the free atom, so its count is mixed in from other states, and its weight in the filled states and at the Fermi level depends much on the projection.", "These states are calculated without spin–orbit coupling, which would split In 5p."], "structure": {"cell": {"a": 11.02, "c": 7.123}, "sites": [["La", "2a", 0, 0, 0], ["La", "2b", "1/3", "2/3", 0.1272], ["La", "6c", 0.1764, 0.8236, 0.7692], ["La", "6c", 0.466, 0.534, 0.5266], ["Ni", "2b", "1/3", "2/3", 0.7303], ["In", "6c", 0.1656, 0.8344, 0.2626]], "relaxed_in": "r²SCAN", "starting_structure": "a guess, made by putting other elements into another crystal's structure, and relaxing or resizing it with learned potentials"}, "values": {"filled_shells": {"La 5d": {"electrons_per_atom": 2.2, "centre_eV": -1.49, "lower_mark_eV": -3.9, "upper_mark_eV": -0.4}, "La 4f": {"electrons_per_atom": 0.1, "centre_eV": -1.14, "lower_mark_eV": -2.8, "upper_mark_eV": -0.3}, "Ni 3d": {"electrons_per_atom": 8.8, "centre_eV": -2.23, "lower_mark_eV": -2.5, "upper_mark_eV": -1.5}, "In 5s": {"electrons_per_atom": 1.2, "centre_eV": -5.41, "lower_mark_eV": -5.8, "upper_mark_eV": -4.7}, "In 5p": {"electrons_per_atom": 2.2, "centre_eV": -1.4, "lower_mark_eV": -2.3, "upper_mark_eV": -0.6}}, "states_at_the_fermi_level_per_eV_per_atom": 0.75, "mean_states_per_eV_per_atom_in_ranges_from_the_fermi_level": {"−1.5 to 0 eV": 0.92, "−0.3 to 0 eV": 0.41, "0 to 0.3 eV": 1.22, "0 to 1.5 eV": 1.56}, "shares_at_the_fermi_level_percent": {"La 5d": 72, "La 4f": 8, "In 5p": 8, "Ni 3d": 5, "In 5s": 1, "the rest": 6}, "states_at_the_fermi_level_per_eV_per_atom_of_its_element": {"La 5d": 0.8, "La 4f": 0.094, "Ni 3d": 0.47, "In 5s": 0.016, "In 5p": 0.25}}, "ground_state": {"method": "r²SCAN", "program": "our DFT code", "energy_above_hull_meV_per_atom": 0, "magnetic_order": "none"}, "notes_on_the_results": {"notes": ["Within 1.5 eV of the Fermi level the density of states, per eV and atom and averaged over about 0.1 eV, is highest (2.85) at the upper end of that range. Within 1.5 eV of the Fermi level it is lowest (0.34) at −0.20 eV."]}, "run_times": {"this_property": ["Our DFT code, r²SCAN single point with density of states (24 atoms, 80 k-points, 441-point k-mesh for the density of states): 4.2 min on 16 vCPUs (Intel Xeon)."]}}